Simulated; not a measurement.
{"subject": "Diffusion of Cu as an interstitial along the Σ17 (410)[001] symmetric tilt boundary of TiN (rock salt)", "series": ["Interstitials diffusing along the Σ17 (410)[001] symmetric tilt boundary of TiN (rock salt), in which the moving element changes", "Diffusion of Cu as an interstitial along grain boundaries of TiN (rock salt), in which the boundary changes"], "method": "Plane-wave PAW r²SCAN, at a cutoff of 510 eV, with no spin–orbit coupling, zero-point energy, tunnelling or entropy. The periodic cell has 184 sites and one defect, 8.5 Å from its images. Its size is fixed, as are the atoms at its second boundary, 13.1 Å away. The perfect crystal's cell has 128 sites, and meshes that are about as dense. The perfect crystal's lowest form was also relaxed in r²SCAN in a cell of 432 sites. That changes its lowest energy by -0.12 eV in r²SCAN, and the segregation energies count from there. PBEsol and RPBE take r²SCAN's change. The perfect crystal's barriers are still the smaller cell's. A learned potential proposed the defect's forms and the hops between them, some of several atoms at once, within about 4.5 Å of the boundary. An optimiser of ours then relaxed on r²SCAN's forces the forms that might be lowest, and the forms and saddles of the lowest routes, aiming at 0.03 eV/Å, on 5 k-points and with a Gaussian smearing of 0.25 eV. Those runs had no spin. For some lesser hop it found only a path that stays under the route's top, and no saddle. Hops in which atoms pass from site to site in a ring round the cell were left out. Each relaxed hop was traced from end to end, in steps that move no atom by more than about 1 Å, so a short one may have no points but its ends and its top. No frequencies were calculated. Each energy is a single point on 29 k-points, with a search for lower electronic states, extrapolated from a smearing of 0.15 eV. There the program solves a few k-points and interpolates to the rest, and the search's trials take a coarser mesh. The other methods are such single points on r²SCAN's deciding structures, on 29 k-points, scaled to their own volume of TiN: PBEsol (480 eV, lengths × 0.9931) and RPBE (480 eV, lengths × 1.01). Lengths, charges and moments are r²SCAN's. A route is a chain of hops that carries Cu on without end, at least partly along the named direction, and its migration barrier is its highest point over that defect's lowest form. Each migration barrier counts from the lowest state in its own cell, so where the boundary binds the mover it can have a higher one than the crystal and still carry more.", "known_errors": "In random cases without a gap, a second search, twice as hard and on another potential, changed the easiest direction's value by 0.03 eV on average (2% of the mean value), and by over 0.1 eV in 4 of 32, and the other direction's by 0.02 eV on average (1% of the mean value), and by over 0.1 eV in 3 of 32. In tests, mostly of metals' grain boundaries, a new search in a cell of about twice the area changed the easiest direction's value by 0.15 eV on average (8% of the mean value), and by over 0.1 eV in 7 of 12, and the other direction's by 0.13 eV on average (6% of the mean value), and by over 0.1 eV in 3 of 11. One ordered boundary or interface at 0 K isn't a real one, which is more disordered and has many routes. ", "lab_check": "Too few measurements could be compared to pass or fail our migration barriers in conducting compounds. The mean error of r²SCAN was 1.56 eV for 3 loosely measured activation energies of guests in films of TiN (205% of their size, with all of ours too high). Such measurements disagree widely, and a film may have open gaps between its grains.", "clean_boundary": {"method": "r²SCAN", "crystal": "rock salt", "sigma": 17, "disorientation_deg": 28.07, "energy_J_m2": 2.145, "excess_volume_A": 1.28, "work_of_separation_J_m2": 1.64, "roomiest_hole_radius_A": 2.78, "roomiest_hole_radius_in_the_bulk_A": 1.83, "repeat_in_coincidence_cells": 1, "found_by": "A search of 663 trials on interatomic potentials, ranked by the learned PET-MAD, varied the grains' slide, the boundary's number of atoms and its repeat, at the crystal's composition. r²SCAN relaxed the lowest candidates, and this is the lowest of those that ended soundly, or the simplest that ties with it."}, "doubts": ["Some of these results are doubtful; see the notes after them."], "in_the_perfect_crystal": [{"defect": "Cu as an interstitial", "searched": {"PET-MAD": {"starts": 18, "forms": 1, "paths": 4}, "r²SCAN": {"forms": 1, "paths": 1}}, "forms": [{"form": "A", "Cu": {"neighbours_A": {"N": [1.92, 1.92, 1.92, 1.92], "Ti": [2.2, 2.2, 2.2, 2.2]}, "next_atom_beyond_those_A": 3.54, "Voronoi_volume_A3": 7.3, "Bader_charge_e": 0.48}, "over_the_lowest_form_eV": {"r²SCAN": 0.0}}], "main_hops": [{"hop": 1, "between_forms": ["A", "A"], "atoms_that_move_A": [["Cu", 2.12]], "Cu_at_the_top": {"neighbours_A": {"N": [1.77, 1.77], "Ti": [2.09, 2.09]}, "next_atom_beyond_those_A": 2.59, "Voronoi_volume_A3": 8.4, "Bader_charge_e": 0.37}, "top_over_its_two_ends_eV": {"r²SCAN": [1.21, 1.21]}, "top_over_the_lowest_form_eV": {"r²SCAN": 1.21}}], "lowest_route_in_any_direction": {"hops_in_a_repeat": 2, "repeat_A": 3.0, "highest_hop": 1, "migration_barrier_eV": {"r²SCAN": 1.21, "PBEsol": 1.27, "RPBE": 1.08}}}], "at_the_boundary": [{"defect": "Cu as an interstitial", "searched": {"PET-MAD": {"starts": 112, "forms": 44, "paths": 418}, "r²SCAN": {"forms": 7, "paths": 11, "further_tops_looked_at": 23}}, "forms": [{"form": "A", "Cu": {"height_A": 0.52, "neighbours_A": {"N": [1.98, 2.15]}, "next_atom_beyond_those_A": 2.65, "Voronoi_volume_A3": 19.5, "Bader_charge_e": -0.29}, "over_the_lowest_form_eV": {"r²SCAN": 0.0}}, {"form": "B", "Cu": {"height_A": 0.56, "neighbours_A": {"N": [1.95, 2.13]}, "next_atom_beyond_those_A": 2.52, "Voronoi_volume_A3": 17.1, "Bader_charge_e": -0.38, "moment_muB": 0.05}, "atoms_between_sites": ["Cu", "Ti"], "host_atoms_well_off_their_sites": 1, "over_the_lowest_form_eV": {"r²SCAN": 2.47}}, {"form": "C", "Cu": {"height_A": 1.09, "neighbours_A": {"N": [1.96, 2.03, 2.03, 2.06]}, "next_atom_beyond_those_A": 2.49, "Voronoi_volume_A3": 10.4, "Bader_charge_e": 0.61, "moment_muB": 0.02}, "antisites": ["Cu on Ti"], "atoms_between_sites": ["Ti"], "host_atoms_well_off_their_sites": 1, "over_the_lowest_form_eV": {"r²SCAN": 4.14}}, {"form": "D", "Cu": {"height_A": 0.87, "neighbours_A": {"N": [1.89]}, "next_atom_beyond_those_A": 2.3, "Voronoi_volume_A3": 12.1, "Bader_charge_e": -0.84}, "antisites": ["Cu on N"], "atoms_between_sites": ["N"], "host_atoms_well_off_their_sites": 1, "over_the_lowest_form_eV": {"r²SCAN": 4.57}}], "main_hops": [{"hop": 1, "between_forms": ["A", "A"], "atoms_that_move_A": [["Cu", 2.36]], "Cu_at_the_top": {"height_A": 0.0, "neighbours_A": {"N": [2.7, 2.7, 2.84, 2.84, 3.12, 3.12], "Ti": [2.71, 2.71, 2.85, 2.85, 3.19, 3.2]}, "next_atom_beyond_those_A": 3.55, "Voronoi_volume_A3": 20.9, "Bader_charge_e": -0.42}, "top_over_its_two_ends_eV": {"r²SCAN": [0.61, 0.61]}, "top_over_the_lowest_form_eV": {"r²SCAN": 0.61}}, {"hop": 2, "between_forms": ["A", "B"], "atoms_that_move_A": [["Ti", 2.3]], "Ti_at_the_top": {"height_A": 0.33, "neighbours_A": {"N": [1.93, 2.0]}, "next_atom_beyond_those_A": 2.54, "Voronoi_volume_A3": 15.8, "Bader_charge_e": 1.29, "moment_muB": 0.43}, "top_over_its_two_ends_eV": {"r²SCAN": [2.7, 0.23]}, "top_over_the_lowest_form_eV": {"r²SCAN": 2.7}}, {"hop": 3, "between_forms": ["B", "C"], "atoms_that_move_A": [["Cu", 2.86], ["Ti", 1.06]], "Cu_at_the_top": {"height_A": 1.06, "neighbours_A": {"N": [1.85, 2.14, 2.48], "Ti": [2.28, 2.38, 2.44]}, "next_atom_beyond_those_A": 2.52, "Voronoi_volume_A3": 13.3, "Bader_charge_e": -0.05}, "top_over_its_two_ends_eV": {"r²SCAN": [1.95, 0.27]}, "top_over_the_lowest_form_eV": {"r²SCAN": 4.41}}, {"hop": 4, "between_forms": ["D", "C"], "atoms_that_move_A": [["Cu", 2.11], ["N", 2.1], ["Ti", 2.07]], "Cu_at_the_top": {"height_A": 0.91, "neighbours_A": {"N": [1.85, 2.09, 2.18], "Ti": [2.33, 2.34]}, "next_atom_beyond_those_A": 2.56, "Voronoi_volume_A3": 10.5, "Bader_charge_e": 0.08, "moment_muB": 0.01}, "top_over_its_two_ends_eV": {"r²SCAN": [0.89, 1.32]}, "top_over_the_lowest_form_eV": {"r²SCAN": 5.46}}], "lowest_route_along_[001]": {"hops_in_a_repeat": 2, "repeat_A": {"[001]": 4.23, "[1-40]": 0.0}, "highest_hop": 1, "migration_barrier_eV": {"r²SCAN": 0.61, "PBEsol": 0.61, "RPBE": 0.43}}, "lowest_route_along_[1-40]": {"hops_in_a_repeat": 4, "repeat_A": {"[001]": 2.12, "[1-40]": 8.72}, "highest_hop": 4, "migration_barrier_eV": {"r²SCAN": 5.46, "PBEsol": 5.47, "RPBE": 5.05}}}], "result": {"in the perfect crystal": {"migration_barrier_eV": {"r²SCAN": 1.21, "PBEsol": 1.27, "RPBE": 1.08}}, "along [001]": {"migration_barrier_eV": {"r²SCAN": 0.61, "PBEsol": 0.61, "RPBE": 0.43}}, "along [1-40]": {"migration_barrier_eV": {"r²SCAN": 5.46, "PBEsol": 5.47, "RPBE": 5.05}}, "segregation_energy_eV_negative_if_bound": {"r²SCAN": -7.25, "PBEsol": -7.24, "RPBE": -6.68}, "easiest_top_over_the_lowest_state_in_the_perfect_crystal_eV": {"r²SCAN": -6.64, "PBEsol": -6.63, "RPBE": -6.25}, "easiest_direction_less_the_perfect_crystal_eV": {"r²SCAN": -0.6, "PBEsol": -0.66, "RPBE": -0.64}, "agreement": "The methods agree on the sign. In r²SCAN, PBEsol and RPBE the migration barrier is lower along the boundary. They span 0.06 eV, or 9% of the largest.", "with_the_segregation_energy_counted": {"about": "That difference plus the segregation energy is the change in the activation energy of the flux that this defect carries, while it's dilute and in equilibrium with the perfect crystal. A strongly bound one soon fills its sites, and then gains less. Another defect may carry more.", "easiest_direction_less_the_perfect_crystal_eV": {"r²SCAN": -7.85, "PBEsol": -7.9, "RPBE": -7.32}, "agreement": "The methods agree on the sign. In r²SCAN, PBEsol and RPBE that flux has a lower activation energy along the boundary. They span 0.58 eV, or 7% of the largest."}, "log10_rates": {"about": "The common logarithm of (kT/h) exp(−E/kT), per second, with that migration barrier as E. The prefactor is assumed, and entropies and correlation are left out, so it may be off by a few powers of ten. It's for a defect that is already there.", "at_100_C": {"easiest direction": {"r²SCAN": 4.7, "PBEsol": 4.7, "RPBE": 7.1, "spread": 2.4}, "perfect crystal": {"r²SCAN": -3.5, "PBEsol": -4.3, "RPBE": -1.7, "spread": 2.6}}, "at_400_C": {"easiest direction": {"r²SCAN": 8.6, "PBEsol": 8.6, "RPBE": 9.9, "spread": 1.3}, "perfect crystal": {"r²SCAN": 4.1, "PBEsol": 3.6, "RPBE": 5.1, "spread": 1.5}}}}, "structures": {"of": "Cu as an interstitial, at the boundary, relaxed in r²SCAN", "cell_A": [[8.4644, 0.0, 0.0], [2.1161, 8.7249, 0.0], [0.0, 0.0, 26.163]], "boundary_at_z_A": 13.08, "symbols": "N Ti N Ti N N Ti N Ti N N Ti N Ti N N Ti N Ti N Ti N Ti Ti N N Ti N Ti N Ti Ti N Ti N Ti N N Ti N Ti N Ti N Ti Ti N Ti N Ti N N Ti Ti N Ti N Ti N Ti N N Ti N Ti N Ti N Ti Ti N N Ti N Ti N Ti Ti N Ti N Ti N N Ti N Ti N Ti N Ti Ti N Ti N Ti N N Ti Ti N Ti Ti N Ti Ti N N Ti N Ti N Ti Ti N Ti N Ti N N Ti N Ti N Ti N Ti Ti N Ti N Ti N N Ti Ti N Ti N Ti N Ti N N Ti N Ti N Ti N Ti Ti N N Ti N Ti N Ti Ti N Ti N Ti N N Ti N Ti N Ti N Ti Ti N Ti N Ti N N Ti Ti N Ti Cu", "lowest_form_A": [[1.06, 5.06, 0.97], [-1.06, 4.93, 0.98], [3.17, 2.99, 1.31], [1.06, 2.97, 1.51], [1.06, 0.97, 1.86], [3.17, 0.97, 24.3], [3.17, 2.97, 24.66], [1.06, 2.99, 24.85], [1.06, 4.93, 25.18], [-1.06, 5.06, 25.19], [5.29, 5.06, 0.97], [3.17, 4.93, 0.98], [7.41, 2.99, 1.31], [5.29, 2.97, 1.51], [5.29, 0.97, 1.86], [7.41, 0.97, 24.3], [7.41, 2.97, 24.66], [5.29, 2.99, 24.85], [5.29, 4.93, 25.18], [3.17, 5.06, 25.19], [3.17, 1.02, 2.04], [1.06, 7.73, 2.44], [-1.06, 7.8, 2.56], [1.06, 5.72, 2.88], [-1.06, 5.68, 2.93], [1.06, 3.6, 3.44], [3.17, 3.62, 3.49], [3.17, 1.54, 3.97], [1.06, 1.55, 4.0], [-1.06, 8.21, 4.5], [1.06, 8.2, 4.54], [-1.06, 6.15, 4.98], [1.06, 6.17, 5.01], [1.06, 4.11, 5.48], [3.17, 4.11, 5.54], [3.17, 2.06, 6.0], [1.06, 2.07, 6.05], [3.17, 0.01, 6.55], [1.06, 0.01, 6.55], [-1.06, 6.67, 7.05], [1.06, 6.68, 7.1], [1.06, 4.62, 7.56], [-1.07, 4.63, 7.62], [3.17, 2.57, 8.08], [1.06, 2.59, 8.11], [3.21, 0.53, 8.57], [1.06, 0.52, 8.59], [-1.06, 7.21, 9.1], [1.06, 7.21, 9.14], [1.06, 5.14, 9.6], [-1.06, 5.15, 9.65], [1.06, 3.06, 10.16], [3.16, 3.02, 10.2], [1.06, 0.94, 10.54], [3.16, 1.01, 10.64], [1.06, 7.72, 11.06], [-1.06, 7.74, 11.21], [-1.09, 5.75, 11.59], [1.06, 5.74, 11.78], [1.06, 3.81, 12.09], [3.16, 3.69, 12.09], [1.06, 3.64, 14.04], [3.16, 3.74, 14.05], [-1.06, 5.7, 14.38], [1.06, 5.73, 14.56], [1.07, 7.73, 14.94], [-1.06, 7.69, 15.06], [1.06, 0.98, 15.49], [3.14, 0.93, 15.58], [1.06, 3.0, 15.96], [3.17, 3.04, 16.02], [1.06, 5.12, 16.5], [-1.06, 5.12, 16.55], [-1.06, 7.19, 17.02], [1.04, 7.17, 17.06], [3.18, 0.5, 17.56], [1.06, 0.52, 17.6], [3.17, 2.57, 18.05], [1.06, 2.56, 18.08], [1.06, 4.62, 18.55], [-1.06, 4.61, 18.6], [-1.06, 6.67, 19.07], [1.06, 6.66, 19.11], [1.06, -0.0, 19.61], [3.17, -0.01, 19.62], [3.17, 2.06, 20.11], [1.06, 2.05, 20.16], [1.06, 4.1, 20.62], [3.17, 4.1, 20.69], [-1.06, 6.16, 21.15], [1.06, 6.14, 21.18], [-1.06, 8.19, 21.62], [1.06, 8.21, 21.66], [3.18, 1.54, 22.16], [1.06, 1.53, 22.2], [1.06, 3.61, 22.68], [3.17, 3.59, 22.73], [1.06, 5.67, 23.23], [-1.06, 5.72, 23.28], [1.06, 7.79, 23.61], [-1.06, 7.72, 23.72], [1.06, 1.02, 24.12], [7.41, 1.02, 2.04], [5.29, 7.73, 2.44], [3.17, 7.8, 2.55], [5.29, 5.72, 2.88], [3.17, 5.68, 2.93], [5.29, 3.59, 3.44], [7.41, 3.61, 3.49], [7.41, 1.54, 3.97], [5.29, 1.55, 4.0], [3.17, 8.22, 4.5], [5.29, 8.2, 4.54], [3.17, 6.15, 4.98], [5.29, 6.16, 5.01], [5.29, 4.11, 5.47], [7.4, 4.11, 5.54], [7.41, 2.06, 6.0], [5.29, 2.07, 6.05], [7.4, 0.01, 6.55], [5.29, 0.0, 6.53], [3.18, 6.67, 7.05], [5.29, 6.68, 7.1], [5.29, 4.62, 7.56], [3.18, 4.63, 7.62], [7.41, 2.57, 8.08], [5.29, 2.57, 8.13], [7.37, 0.53, 8.57], [5.29, 0.53, 8.62], [3.17, 7.19, 9.1], [5.29, 7.21, 9.13], [5.29, 5.14, 9.61], [3.18, 5.15, 9.66], [5.29, 3.06, 10.15], [7.42, 3.01, 10.2], [5.29, 0.97, 10.72], [7.42, 1.01, 10.64], [5.29, 7.72, 11.06], [3.17, 7.76, 11.23], [3.2, 5.75, 11.6], [5.29, 5.74, 11.79], [5.29, 3.71, 12.09], [7.42, 3.69, 12.09], [5.29, 3.64, 14.06], [7.42, 3.74, 14.05], [3.18, 5.69, 14.39], [5.29, 5.72, 14.56], [5.28, 7.72, 14.94], [3.17, 7.68, 15.11], [5.29, 1.0, 15.51], [7.44, 0.92, 15.58], [5.29, 3.05, 16.0], [7.41, 3.05, 16.02], [5.29, 5.13, 16.51], [3.17, 5.1, 16.56], [3.17, 7.18, 17.03], [5.3, 7.16, 17.06], [7.4, 0.51, 17.56], [5.29, 0.52, 17.58], [7.41, 2.57, 18.05], [5.29, 2.56, 18.09], [5.29, 4.62, 18.55], [3.17, 4.61, 18.61], [3.17, 6.67, 19.07], [5.29, 6.66, 19.11], [5.29, -0.0, 19.6], [7.41, -0.01, 19.61], [7.41, 2.06, 20.11], [5.29, 2.05, 20.16], [5.29, 4.11, 20.63], [7.41, 4.1, 20.69], [3.17, 6.16, 21.15], [5.29, 6.14, 21.18], [3.17, 8.19, 21.62], [5.29, 8.21, 21.66], [7.41, 1.54, 22.16], [5.29, 1.53, 22.2], [5.29, 3.61, 22.67], [7.41, 3.59, 22.73], [5.29, 5.67, 23.23], [3.17, 5.72, 23.28], [5.29, 7.79, 23.61], [3.18, 7.72, 23.72], [5.29, 1.02, 24.12], [-1.06, 10.26, 13.61]], "top_of_the_easiest_route_A": [[1.06, 5.06, 0.97], [-1.06, 4.93, 0.98], [3.17, 2.99, 1.31], [1.06, 2.97, 1.51], [1.06, 0.97, 1.86], [3.17, 0.97, 24.3], [3.17, 2.97, 24.66], [1.06, 2.99, 24.85], [1.06, 4.93, 25.18], [-1.06, 5.06, 25.19], [5.29, 5.06, 0.97], [3.17, 4.93, 0.98], [7.41, 2.99, 1.31], [5.29, 2.97, 1.51], [5.29, 0.97, 1.86], [7.41, 0.97, 24.3], [7.41, 2.97, 24.66], [5.29, 2.99, 24.85], [5.29, 4.93, 25.18], [3.17, 5.06, 25.19], [3.17, 1.02, 2.04], [1.06, 7.72, 2.44], [-1.06, 7.79, 2.55], [1.06, 5.72, 2.88], [-1.06, 5.68, 2.92], [1.06, 3.59, 3.44], [3.17, 3.61, 3.49], [3.17, 1.53, 3.96], [1.06, 1.55, 3.99], [-1.06, 8.21, 4.49], [1.06, 8.19, 4.53], [-1.06, 6.14, 4.98], [1.06, 6.16, 5.01], [1.06, 4.1, 5.47], [3.17, 4.11, 5.54], [3.17, 2.05, 6.0], [1.06, 2.06, 6.04], [3.17, 0.0, 6.54], [1.06, -0.0, 6.54], [-1.06, 6.66, 7.04], [1.06, 6.67, 7.09], [1.06, 4.62, 7.55], [-1.07, 4.63, 7.61], [3.17, 2.56, 8.07], [1.06, 2.58, 8.11], [3.19, 0.53, 8.55], [1.06, 0.51, 8.59], [-1.05, 7.19, 9.09], [1.05, 7.2, 9.14], [1.06, 5.13, 9.6], [-1.06, 5.14, 9.65], [1.06, 3.06, 10.15], [3.16, 3.01, 10.2], [1.06, 0.93, 10.54], [3.16, 1.0, 10.65], [1.05, 7.72, 11.08], [-1.07, 7.73, 11.2], [-1.09, 5.74, 11.58], [1.05, 5.73, 11.78], [1.05, 3.8, 12.1], [3.17, 3.66, 12.11], [1.06, 3.66, 14.05], [3.17, 3.8, 14.06], [-1.06, 5.71, 14.39], [1.03, 5.74, 14.58], [1.07, 7.73, 14.96], [-1.06, 7.72, 15.09], [1.06, 1.0, 15.52], [3.18, 0.93, 15.63], [1.06, 3.0, 15.96], [3.17, 3.05, 16.01], [1.06, 5.14, 16.51], [-1.06, 5.12, 16.55], [-1.06, 7.2, 17.03], [1.06, 7.19, 17.07], [3.18, 0.51, 17.58], [1.04, 0.53, 17.61], [3.17, 2.58, 18.06], [1.06, 2.56, 18.09], [1.05, 4.62, 18.55], [-1.06, 4.62, 18.61], [-1.06, 6.68, 19.08], [1.06, 6.66, 19.12], [1.06, 0.0, 19.62], [3.17, 0.0, 19.62], [3.17, 2.06, 20.12], [1.06, 2.05, 20.16], [1.06, 4.11, 20.63], [3.18, 4.1, 20.69], [-1.06, 6.16, 21.16], [1.06, 6.14, 21.19], [-1.06, 8.19, 21.63], [1.06, 8.21, 21.67], [3.18, 1.55, 22.17], [1.06, 1.53, 22.2], [1.06, 3.61, 22.68], [3.17, 3.59, 22.73], [1.06, 5.68, 23.24], [-1.06, 5.72, 23.29], [1.06, 7.79, 23.62], [-1.06, 7.72, 23.73], [1.06, 1.02, 24.12], [7.41, 1.02, 2.04], [5.29, 7.72, 2.44], [3.17, 7.79, 2.55], [5.29, 5.72, 2.88], [3.17, 5.68, 2.93], [5.29, 3.59, 3.44], [7.41, 3.61, 3.49], [7.41, 1.53, 3.96], [5.29, 1.55, 4.0], [3.17, 8.21, 4.5], [5.29, 8.19, 4.53], [3.17, 6.14, 4.97], [5.29, 6.16, 5.01], [5.29, 4.1, 5.47], [7.4, 4.11, 5.53], [7.41, 2.05, 6.0], [5.29, 2.06, 6.04], [7.4, 0.0, 6.54], [5.29, -0.0, 6.53], [3.17, 6.66, 7.04], [5.28, 6.68, 7.09], [5.29, 4.62, 7.55], [3.18, 4.63, 7.62], [7.4, 2.56, 8.07], [5.29, 2.57, 8.11], [7.38, 0.52, 8.56], [5.29, 0.52, 8.59], [3.16, 7.18, 9.1], [5.29, 7.19, 9.12], [5.29, 5.11, 9.61], [3.17, 5.14, 9.66], [5.29, 3.06, 10.14], [7.42, 3.01, 10.19], [5.27, 0.96, 10.61], [7.42, 1.01, 10.62], [5.29, 7.7, 11.04], [3.17, 7.75, 11.22], [3.2, 5.75, 11.6], [5.29, 5.71, 11.77], [5.29, 3.7, 12.11], [7.42, 3.68, 12.09], [5.27, 3.68, 14.07], [7.41, 3.71, 14.05], [3.17, 5.73, 14.39], [5.32, 5.74, 14.57], [5.29, 7.75, 14.94], [3.18, 7.7, 15.12], [5.27, 1.01, 15.54], [7.42, 0.95, 15.55], [5.28, 3.02, 15.98], [7.41, 3.06, 16.03], [5.29, 5.14, 16.51], [3.17, 5.12, 16.57], [3.18, 7.19, 17.04], [5.3, 7.18, 17.07], [7.4, 0.52, 17.57], [5.31, 0.52, 17.6], [7.41, 2.57, 18.05], [5.29, 2.56, 18.09], [5.3, 4.63, 18.55], [3.18, 4.62, 18.61], [3.18, 6.67, 19.07], [5.29, 6.66, 19.12], [5.29, 0.0, 19.62], [7.41, -0.0, 19.63], [7.41, 2.06, 20.12], [5.29, 2.05, 20.17], [5.29, 4.11, 20.63], [7.41, 4.1, 20.7], [3.17, 6.16, 21.16], [5.29, 6.14, 21.19], [3.17, 8.19, 21.63], [5.29, 8.21, 21.67], [7.41, 1.55, 22.17], [5.29, 1.53, 22.2], [5.29, 3.61, 22.68], [7.41, 3.59, 22.73], [5.29, 5.68, 23.24], [3.17, 5.72, 23.29], [5.29, 7.79, 23.62], [3.18, 7.72, 23.73], [5.29, 1.02, 24.12], [-0.0, 9.97, 13.08]]}, "notes_on_the_results": {"doubts": ["For Cu as an interstitial, at the boundary: its route along [1-40] passes a form with an atom on another element's site, and such routes weren't sought systematically.", "For Cu as an interstitial, at the boundary: the final single point at its highest point along [1-40] is magnetic, which lowers it by 0.07 eV in r²SCAN, and it wasn't relaxed in that state."]}, "run_times": ["search for forms and paths on the learned potential PET-MAD (185 atoms): 9,123 s on 16 vCPUs (AMD EPYC).", "r²SCAN relaxations of forms, paths and saddles in the DFT code, 14 runs (185 atoms): 13 to 263 s each on one H100.", "force constants on the learned potential PET-MAD, from which DFT's optimiser starts, 9 runs (185 atoms): 44 to 196 s each on 8 vCPUs (AMD EPYC, Intel Xeon).", "search for forms and paths on the learned potential PET-MAD, 16 runs (129 to 185 atoms): 2 to 3,144 s each on 8 vCPUs (AMD EPYC, Intel Xeon).", "r²SCAN single point, with a search for lower electronic states, in the DFT code, 12 runs (129 to 433 atoms): 32 to 142 s each on one H100.", "PBEsol stresses of the perfect crystal, for its lattice, in the DFT code (2 atoms): 5 s on 16 vCPUs (AMD EPYC).", "PBEsol single point, with a search for lower electronic states, in the DFT code, 4 runs (184 to 185 atoms): 27 to 52 s each on one H100.", "RPBE stresses of the perfect crystal, for its lattice, in the DFT code (2 atoms): 5 s on 16 vCPUs (AMD EPYC).", "RPBE single point, with a search for lower electronic states, in the DFT code, 4 runs (184 to 185 atoms): 31 to 54 s each on one H100.", "r²SCAN relaxations of forms, paths and saddles in the DFT code, 2 runs (129 atoms): 523 to 779 s each on 8 vCPUs (AMD EPYC, Intel Xeon).", "r²SCAN single point, with a search for lower electronic states, in the DFT code, 2 runs (129 atoms): 34 to 37 s each on one H200.", "PBEsol single point, with a search for lower electronic states, in the DFT code, 2 runs (129 atoms): 22 to 23 s each on one H200.", "RPBE single point, with a search for lower electronic states, in the DFT code, 2 runs (129 atoms): 18 to 24 s each on one H200.", "r²SCAN single point, with a search for lower electronic states, in the DFT code (128 atoms): 316 s on 16 vCPUs (AMD EPYC).", "PBEsol single point, with a search for lower electronic states, in the DFT code (128 atoms): 151 s on 16 vCPUs (AMD EPYC).", "RPBE single point, with a search for lower electronic states, in the DFT code (128 atoms): 141 s on 16 vCPUs (AMD EPYC).", "r²SCAN relaxation (129 atoms): 110 s on 8 vCPUs (AMD EPYC).", "r²SCAN relaxation (433 atoms): 33 s on one H100."]}